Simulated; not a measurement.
{"solid": "TaF5", "about": "A crystal that was tested as a rival to conductors in their atomic layer deposition. It may be unstable, or no solid at these temperatures. It was relaxed from a database's structure, with no shaking. No other forms were searched, so this needn't be the lowest or the usual one.", "method": "Plane-wave PAW DFT, with no Hubbard U or spin–orbit coupling. rev-vdW-DF2 made the structures, and the other functionals are single points on those. Each energy had a search for lower electronic states, and is extrapolated to no smearing. optB88-vdW is close kin to rev-vdW-DF2, so their agreement shows little, and RPBE has no dispersion, which leaves layered and molecular crystals strained or unbound. Every functional's thermal terms come from rev-vdW-DF2's harmonic phonons (by phonopy), at a fixed volume, with no electronic, magnetic or configurational entropy. Melting, sublimation and other changes of phase are ignored.", "lab_check": "This sort of solid hasn't been checked against measurements here.", "formation_in_eV_an_atom": {"from": "solid Ta and F₂ as an ideal gas at 1 bar", "static_energy": {"rev-vdW-DF2": -3.296, "r²SCAN+rVV10": -3.486, "optB88-vdW": -3.381, "RPBE": -3.137}, "agreement_on_that": "The methods agree on the sign, and range over 0.35 eV an atom, or 10% of their mean.", "enthalpy_at_298_K": {"rev-vdW-DF2": -3.278, "r²SCAN+rVV10": -3.467, "optB88-vdW": -3.362, "RPBE": -3.119}, "free_energy_at_200_°C": {"rev-vdW-DF2": -2.968, "r²SCAN+rVV10": -3.158, "optB88-vdW": -3.052, "RPBE": -2.809}, "free_energy_at_300_°C": {"rev-vdW-DF2": -2.905, "r²SCAN+rVV10": -3.094, "optB88-vdW": -2.989, "RPBE": -2.746}, "free_energy_at_400_°C": {"rev-vdW-DF2": -2.842, "r²SCAN+rVV10": -3.032, "optB88-vdW": -2.927, "RPBE": -2.683}}, "in_rev-vdW-DF2": {"space_group": "C2/m (12)", "volume_in_Å³_an_atom": 14.69, "shortest_distances_in_Å": {"F–F": 2.643, "F–Ta": 1.847}, "structure": {"cell": {"a_Å": 8.716, "b_Å": 8.716, "c_Å": 5.076, "alpha": 93.978, "beta": 93.978, "gamma": 112.81}, "fractional_positions": "Ta 0.7976 0.2024 0.5000; Ta 0.2591 0.2591 0.2442; Ta 0.7409 0.7409 0.7558; Ta 0.2024 0.7976 0.5000; F 0.5369 0.7287 0.8545; F 0.6595 0.6595 0.3981; F 0.7287 0.5369 0.8545; F 0.7837 0.9739 0.6207; F 0.3405 0.3405 0.6019; F 0.2713 0.4631 0.1455; F 0.1301 0.1301 0.9362; F 0.2163 0.0261 0.3793; F 0.4058 0.8324 0.3735; F 0.7059 0.0753 0.1708; F 0.8324 0.4058 0.3735; F 0.5942 0.1676 0.6265; F 0.0261 0.2163 0.3793; F 0.9247 0.2941 0.8292; F 0.9739 0.7837 0.6207; F 0.1676 0.5942 0.6265; F 0.8699 0.8699 0.0638; F 0.4631 0.2713 0.1455; F 0.0753 0.7059 0.1708; F 0.2941 0.9247 0.8292"}, "phonons": {"atoms_in_the_supercell": 48, "highest_in_cm⁻¹_with_no_LO–TO_splitting": 736, "zero_point_energy_in_eV_an_atom": 0.054, "entropy_at_298_K_in_J/K_a_mole_of_formula_units": 166.6}}, "Kohn–Sham_gap_in_eV_on_the_k-mesh,_which_can_miss_the_band_edges_or_a_crossing": {"rev-vdW-DF2": 5.69, "r²SCAN+rVV10": 6.26, "optB88-vdW": 5.71, "RPBE": 5.79}, "doubts": ["Some of these results are doubtful; see the notes after them."], "notes_on_the_results": {"doubts": ["5.0% of its modes are imaginary, down to 91i cm⁻¹, so either this structure would distort or the supercell or its k-mesh is too small. They count as 50 cm⁻¹, which makes its entropy doubtful."]}, "run_times": ["rev-vdW-DF2 relaxation of a crystal (24 atoms): 18 s on 16 vCPUs (AMD EPYC).", "rev-vdW-DF2 single point, with a search for lower electronic states (24 atoms): 12 s on 16 vCPUs (AMD EPYC).", "r²SCAN+rVV10 single point, with a search for lower electronic states (24 atoms): 22 s on 16 vCPUs (AMD EPYC).", "optB88-vdW single point, with a search for lower electronic states (24 atoms): 13 s on 16 vCPUs (AMD EPYC).", "RPBE single point, with a search for lower electronic states (24 atoms): 10 s on 16 vCPUs (AMD EPYC).", "rev-vdW-DF2 forces for phonopy's finite displacements, in the DFT code (48 atoms): 174 s on 16 vCPUs (AMD EPYC)."]}